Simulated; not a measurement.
{"formula": "Ni3As", "space_group": "I-4", "property": "plasma frequency and Fermi velocity", "method": {"name": "r²SCAN", "program": "The DFT code and BoltzTraP2 26.3.1", "known_error": "In our tests on 28 metals, its plasma frequencies missed the measured ones by 13% in the median and were mostly too high, most of all in the magnets Fe and FeSn, at 1.7 and 2.6 times the measured."}, "notes": ["BoltzTraP2 interpolated the bands from 404 irreducible k-points. The sums over the Fermi surface are at 300 K, without spin–orbit coupling. The plasma frequency is Drude's, unscreened. All electrons are taken to have one mean free path λ, which isn't calculated. Correlations that make electrons heavier are left out."], "values": {"plasma_frequency_eV": 2.44, "rms_fermi_velocity_1e5_m_per_s": 2.37, "resistivity_times_mean_free_path_1e-16_ohm_m2": 20.4, "lowest_plasma_frequency_eV": 1.91, "highest_plasma_frequency_eV": 3.26, "resistivity_times_mean_free_path_along_best_axis_1e-16_ohm_m2": 11.7, "resistivity_times_mean_free_path_along_worst_axis_1e-16_ohm_m2": 32.2}, "structure": {"cell": {"a": 9.097, "c": 4.524}, "sites": [["Ni", "8g", 0.0347, 0.1365, 0.2232], ["Ni", "8g", 0.0734, 0.61, 0.0245], ["Ni", "8g", 0.1655, 0.7175, 0.4827], ["As", "8g", 0.0494, 0.2153, 0.7286]], "relaxed_in": "r²SCAN", "starting_structure": "a guess, made by putting other elements into another crystal's structure, and relaxing or resizing it with learned potentials"}, "ground_state": {"method": "r²SCAN", "program": "dft", "energy_above_hull_meV_per_atom": 31, "magnetic_order": "none"}, "notes_on_the_results": {"notes": ["The plasma frequency is 1.91 eV in the ab plane and 3.26 along c, with a root mean square of 2.44. On their own k-mesh, these sums have 0.47 states per eV and atom at the Fermi level.", "The resistivity times λ is 32.2 × 10⁻¹⁶ Ω m² in the ab plane and 11.7 along c, with a harmonic mean of 20.4."]}, "run_times": {"this_property": ["r²SCAN single point with band energies, 5 runs (16 atoms, 320 k-points): from 24 s (bands at 56 k-points) to 1.9 min (bands at 404 k-points) on 16 vCPUs (Intel Xeon), summing to 5.9 min.", "BoltzTraP2, band interpolation and Boltzmann transport, 3 runs (16 atoms, 8 bands): from 5 s (56 irreducible k-points) to 7 s (404 irreducible k-points) on 4 vCPUs (Intel Xeon), summing to 18 s.", "Together these used 96 vCPU-minutes."]}}